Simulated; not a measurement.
{"series": "Adsorption of TaCl5 on metals with adsorbed O", "what_changes": "the metal, with its usual cover of O", "about": "These values are gathered from the members' own records, and the series may have further members that aren't given here. A pair of members is compared in the methods that have both. The methods disagree on it if two put it in opposite orders, each by more than any stated margin, and it's otherwise too close to tell if one is within that margin. Signs are counted likewise. A percentage is null where the mean size is within the margin. Agreement between methods doesn't show that they're right.", "quantities": [{"quantity": "adsorption energy, in eV", "methods_and_checks": ["Plane-wave PAW DFT, with one adsorbate in a periodic slab's cell. A learned potential proposed the poses, r²SCAN+rVV10 relaxed the best, and the other functionals took its lowest structure, which they relaxed again on metals and left as it was elsewhere, so another form may be lower in them. Each value is for the lowest structure found in which the adsorbate stays whole, counted from the clean slab and the free adsorbate, and is negative for binding. A member that reacted in every start, or in effect in its lowest structure, is missing. Reactions weren't searched for and no barrier was calculated, so a member with no remark on a lower product may be only metastable too. Members can also differ in their cell, as each one's coverage shows, and unlike surfaces in their slab's thickness and in how fully they're ended."], "members": [{"member": "Mo(110), with half a layer of O in threefold hollows (2×1)", "note": "0.9 per nm²; Ta bonded to the surface's O at 1.96 Å; the search also met a lower product of a reaction, at -3.44 eV in r²SCAN+rVV10; its class is unchecked against measurements", "r²SCAN+rVV10": -2.13, "rev-vdW-DF2": -1.77}, {"member": "Ru(0001), with a quarter layer of O in hcp hollows (2×2)", "note": "1.0 per nm²; Ta bonded to the surface's O at 2.01 Å; its class is unchecked against measurements", "r²SCAN+rVV10": -3.1, "rev-vdW-DF2": -2.67, "vdW-DF2": -1.66}, {"member": "W(110), with half a layer of O in threefold hollows (2×1)", "note": "0.9 per nm²; Ta bonded to the surface's O at 2.00 Å; the search also met a lower product of a reaction, at -3.07 eV in r²SCAN+rVV10; its class is unchecked against measurements", "r²SCAN+rVV10": -1.74, "rev-vdW-DF2": -1.42}, {"member": "Ir(111), with a quarter layer of O in fcc hollows (2×2)", "note": "1.0 per nm²; Ta bonded to the surface's O at 1.81 Å, with 2 Ir–O bonds of the slab opened; the search also met a lower product of a reaction, at -3.54 eV in r²SCAN+rVV10; its class is unchecked against measurements", "r²SCAN+rVV10": -2.85, "rev-vdW-DF2": -2.48, "vdW-DF2": -1.92}], "agreement": {"margin": 0.05, "all methods": {"on_each_member's_sign": {"agree": 4, "disagree": 0}, "on_each_pair's_order": {"agree": 5, "disagree": 1}}, "rev-vdW-DF2 against r²SCAN+rVV10": {"on_each_member's_sign": {"agree": 4, "disagree": 0}, "on_each_pair's_order": {"agree": 6, "disagree": 0}, "mean_difference": 0.37, "mean_absolute_difference_as_percent_of_the_mean_size": 15.1, "mean_absolute_difference_in_changes_between_members_as_percent_of_their_mean_size": 7.1}, "vdW-DF2 against r²SCAN+rVV10": {"on_each_member's_sign": {"agree": 2, "disagree": 0}, "on_each_pair's_order": {"agree": 0, "disagree": 1}, "mean_difference": 1.19, "mean_absolute_difference_as_percent_of_the_mean_size": 39.8, "mean_absolute_difference_in_changes_between_members_as_percent_of_their_mean_size": 204.0}}}]}